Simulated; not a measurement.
{"formula": "Y6CSe5", "space_group": "C2/m", "property": "Bader charges", "method": {"name": "r²SCAN, with Bader's analysis of the density", "program": "our DFT code", "known_error": "In our tests on over 100 crystals, our DFT code's and VASP's mean charges of an element differed by 0.01 e in the median, and by about 0.3 e at most, in perchlorates, where our DFT code's match a calculation with all the electrons."}, "notes": ["Sites are numbered by element in the order of the structure's list, and are given only where an element's atoms differ by 0.05 e or more.", "A Bader charge is not an oxidation state: in a salt it's usually smaller, and in an alloy it also counts how the atoms share the space.", "Our own script averages the atoms' charges, and gives any maximum of the density on a bond between two like atoms of a non-metal or metalloid to those atoms.", "Electrons between the atoms, as in an electride, count as an atom's unless the density has a maximum there."], "values": {"mean_charges_e": {"Y": 1.72, "C": -2.52, "Se": -1.56}, "charges_of_unlike_sites_e": {"Se1": -1.53, "Se2": -1.6, "Se3": -1.53}, "mean_basin_volumes_Å3": {"Y": 15.8, "C": 22.6, "Se": 31.4}}, "structure": {"cell": {"a": 6.963, "b": 12.036, "c": 6.937, "beta": 109.43}, "sites": [["Y", "4i", 0.2202, 0, 0.773], ["Y", "8j", 0.2221, 0.1483, 0.2228], ["C", "2a", 0, 0, 0], ["Se", "2d", 0, 0.5, 0.5], ["Se", "4g", 0, 0.3343, 0], ["Se", "4h", 0, 0.1743, 0.5]], "relaxed_in": "r²SCAN", "starting_structure": "a guess, made by putting other elements into another crystal's structure, and relaxing or resizing it with learned potentials"}, "ground_state": {"method": "r²SCAN", "program": "our DFT code", "energy_above_hull_meV_per_atom": 0, "magnetic_order": "none"}, "run_times": {"this_property": ["Our DFT code, r²SCAN single point with Bader charges (12 atoms, 288 k-points): 16 s on 16 vCPUs (AMD EPYC)."]}}